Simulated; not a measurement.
{"formula": "BaPtCm2O5", "space_group": "P4/mbm", "property": "magnetic ordering temperature, exchange couplings and magnons", "method": {"name": "r²SCAN fit to collinear orders' energies, with a classical Monte Carlo", "program": "The DFT code and UppASD 6.0.2", "known_error": "Our tests had too few crystals with such spins to give its error."}, "notes": ["The couplings are from the energies of collinear orders, with the relaxed crystal held. 18 runs were made, in cells of up to 36 atoms. The k-meshes have 16 to 36 points.", "The Curie–Weiss temperature is much rougher than an ordering temperature, and can have the wrong sign where couplings compete.", "With the same couplings, quantum spins S would have mean-field and Curie–Weiss temperatures (S + 1)/S times as large as these classical ones.", "The remaining notes are on the crystal's structure and ground state.", "Nearly all the compounds of Cm from which the hull is built are copies of like elements' compounds, so a missing competing phase is likelier than usual.", "The gap in r²SCAN is typically 20 to 30% too narrow, by our tests.", "With spin–orbit coupling a gap in r²SCAN is usually too narrow, so it needn't be nearer the real one than the gap without.", "r²SCAN can choose the wrong magnetic order, or give one to a crystal that really has none."], "caution": "Some of these results are doubtful; see the notes after them.", "structure": {"cell": {"a": 6.72, "c": 5.935}, "sites": [["Ba", "2a", 0, 0, 0], ["Pt", "2d", 0, 0.5, 0], ["Cm", "4h", 0.174, 0.674, 0.5], ["O", "2b", 0, 0, 0.5], ["O", "8k", 0.359, 0.859, 0.253]], "relaxed_in": "r²SCAN", "starting_structure": "a guess, made by putting other elements into another crystal's structure, with its cell estimated from like compounds, by learned potentials and a fit to DFT's volumes"}, "values": {"neel_temperature_K": null}, "ground_state": {"method": "r²SCAN", "program": "dft", "energy_above_hull_meV_per_atom": 0, "magnetic_order": "antiferromagnetic"}, "notes_on_the_results": {"notes": ["Because of the f moments of Cm, none of the figures below is given as a value.", "They are fitted to E = −Σ J e·e over pairs of unit vectors, so a positive J favours parallel spins. There are 9 couplings, out to 6.9 Å, which take in those of longer bonds. The fit misses the energies by 0.03 meV per spin, where those energies span 20 meV per spin. The spins are Cm 7.0 μB, by the orders' net moments. Spin–orbit coupling is left out, and the functional describes the f moments of Cm badly, so what follows may be far from the truth.", "The chief couplings in meV, each with the first atom's number of such neighbours and how their spins lie: Cm–Cm −1.79 (1 at 3.31 Å, parallel), −4.67 (4 at 3.51 Å, opposed), −0.57 (2 at 4.97 Å, parallel), −0.13 (2 at 5.94 Å, opposed), −0.27 (1 at 6.20 Å, parallel), −0.04 (4 at 6.62 Å, opposed), −0.02 (4 at 6.72 Å, parallel), −0.26 (2 at 6.79 Å, opposed), −0.05 (8 at 6.90 Å, parallel).", "All of one atom's couplings add up to: Cm +16.0 meV. In such a sum each counts as positive where it favours this order. In the model, parallel spins lie 20 meV per spin above this order, with the structure held.", "In the model this order is stable against every small turn, so no spiral, canting or other order lies lower.", "In a classical Monte Carlo (UppASD) it orders at 31 K, against 62 K in mean field. The Curie–Weiss temperature is −90 K for these classical spins.", "Magnons, by UppASD's linear spin-wave theory without anisotropy: their band is 4.8 meV wide, and long waves travel at 1.7 km/s in the fastest direction and 0.70 in the slowest.", "The remaining notes are on the crystal's structure and ground state.", "The ground state's band edges weren't searched for again with spin–orbit coupling, so its gap with that may be too wide."]}, "run_times": {"this_property": ["r²SCAN single point, 16 runs (spin-polarised): from 28 s (18 atoms, 36 k-points) to 2.0 min (36 atoms, 18 k-points) on 4 vCPUs, summing to 16 min.", "r²SCAN single point, 2 runs (36 atoms, 18 k-points, spin-polarised): 22 to 24 s each on 16 vCPUs (Intel Xeon).", "UppASD, classical Heisenberg Monte Carlo temperature scan with the model's ground state and spin waves (8 spins and 112 couplings per cell, supercells of some thousands of spins): 24 s on 16 vCPUs (Intel Xeon).", "Together these used 83 vCPU-minutes."]}}